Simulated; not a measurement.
{"property": "local vibrational modes of a defect", "host": "monoclinic ZrO₂", "formula": "ZrO2", "defect": "Hf on a site of Zr paired with an interstitial H", "symbol": "Hf_Zr–H_i", "charge": "-1", "space_group_of_the_host": "P2_1/c", "series": ["Local modes of an interstitial H paired with another defect, in monoclinic ZrO₂", "Local modes of Hf_Zr–H_i in monoclinic ZrO₂, by charge", "Local modes of Hf_Zr–H_i(-1) across hosts"], "method": "Every value is calculated by DFT, and not measured, in the plane-wave PAW program VASP 6.6.1, and is in the meta-GGA r²SCAN unless it's under another method's name. The cell has 72 sites, on the lattice of r²SCAN in our DFT code, with one mean-value k-point, a cutoff of 500 eV and the PAW files H_GW, Hf_sv_GW, O_GW_new and Zr_sv_GW. Its charge has a uniform background, and its forces no correction for that. Each run began with a rough one in PBEsol, from neutral atoms, whose mismatch in charge can set off a BRMIX warning there. The form and spin that it starts from were the lowest at this charge in HSE06, in a search of many sites, shapes and spins in our DFT code, on an earlier build, in which this charge is stable for some Fermi levels. That leaves out states whose carrier spreads into the host's bands. Such a search misses a lower form in about 4% of cases. r²SCAN relaxed that start, and moved the light atom (H#1) by ±0.02 Å along three axes. The other force constants began as the perfect supercell's in r²SCAN, with guessed springs for new bonds. Those that a local mode needs were then calculated, by further moves along it, until at least 95% of it lay along calculated moves. That analysis is by our own code. To compare methods, the screened hybrid HSE06 and the GGAs PBEsol and RPBE were each set to relax the defect in that cell, and to move it there along the highest of those modes, up to three (only the highest of a degenerate set), allowing for a small change in their shape. All keep that one lattice. Each method's own would change its values. There is no dispersion term, spin–orbit coupling, temperature or zero-point expansion of the lattice.", "lab_check": "For modes of H, r²SCAN passed a check against 43 measured lines, mostly stretches, in Si, Ge, III–V and II–VI compounds and oxides. Taking the anharmonic fundamental where one is given, it was 3.3% off on average and 12% at worst, and its changes between defects in one host were 15% off, with the right sign in all 61 that were over 3%. Ten of those stretches have only a harmonic value, which was 5% too high on average. With the same anharmonic shifts, HSE06 was about 4% off (mostly too high), PBEsol 6% (mostly too low) and RPBE 3%. Over both H and heavier atoms, 45 isotope shifts were 4.6% off. Most of the measured lines were read in abstracts, reviews and tables, and no mode in a gap of the host's bands was among them.", "known_error": "In 95 defects in oxides, nitrides and other crystals with wide gaps, a cell of about twice this size changed local modes by 0.5% on average and 2.6% at most, but for one that relaxed otherwise. A 2×2×2 k-mesh changed those of about 120 defects by 0.2% on average and 3% at most. Harder PAW files at 950 eV changed 115 defects' modes by 0.5% on average and 7% at most. Moving every atom changed three defects' by at most 0.2%. A mode near a band's edge can count as local in one cell and not in another, and one can be missed if it's weakly localised, above all in a gap, or if it lies mostly on a displaced neighbour. Under 1,000 cm⁻¹ HSE06's values, which come from its forces, are now and then rough. ", "definitions": "A local mode here lies outside the perfect crystal's phonon bands (over 1% above their top, or in a gap and 2.5% clear of them), and has at least 30% of its kinetic energy on the light atoms and their neighbours. The defect's other atoms may have modes of their own, which are given apart, and only where they were calculated and lie over 2% above the bands. The point group is that of the atoms within about 3 Å of the defect, to 0.05 Å. Modes that it makes degenerate are given as one, at their mean, since the cell's shape and its k-points can split them, and can lower the point group too. Wavenumbers are harmonic unless they're called anharmonic, and are for each element's commonest isotope. Whether a mode shows in infrared absorption or Raman scattering isn't calculated. A light atom's force constants and own wavenumbers are with every other atom held, along its three principal axes, and aren't lines of a spectrum. Its quartiles are those of the wavenumbers among which its kinetic energy along that axis is shared once all atoms move. Inside the host's bands these are rough, since they rest mostly on the perfect crystal's force constants, and are no sharp lines. A small v is a vacancy.", "notes": ["PBEsol has no values, as by our test it relaxed to another structure, or put the unpaired electrons elsewhere."], "structure_in_r²SCAN": {"shape": "One H lies between the sites, with 2 Zr at 2.01 Å and 4 O at 2.17 to 2.26 Å. One Hf lies on a 7-fold site of Zr, with 7 O at 2.05 to 2.25 Å. Those two atoms are 4.06 Å apart.", "point_group": "C1", "atoms_Å": {"H#1": "0.000 0.000 0.000", "Zr#2": "-0.027 1.942 -0.499", "Zr#3": "-0.491 -0.096 1.948", "O#4": "1.355 0.778 -1.505", "O#5": "-1.857 1.026 0.458", "O#6": "-1.240 -1.677 0.672", "O#7": "0.630 1.586 1.477", "Zr#8": "-2.253 -0.526 -0.965", "Hf#9": "-2.732 2.511 1.646"}, "largest_force_left_eV/Å": 0.007}, "electrons_in_r²SCAN": {"net_spin_μB": 0, "least_gap_within_one_spin_at_the_k_point_eV": 3.39, "energies_of_other_net_spins_above_it_unrelaxed_eV": {"2 μB": 3.68}}, "top_of_the_host's_phonon_bands_in_r²SCAN": "806 cm⁻¹, from the force constants of a perfect cell of 144 sites. Those lack the long-range field of the longest longitudinal optical waves, which may lie higher, or in a gap. Without that field a gap among the optical bands can also close, and a mode in it then isn't listed.", "local_modes": [{"r²SCAN_wavenumber_cm⁻¹": 1443, "degeneracy": 1, "lies": "79% above the host's phonon bands", "shares_of_its_kinetic_energy": {"H#1": 0.97}, "moves_for_a_longest_of_1": {"H#1": "-0.64 -0.35 0.69"}, "changes_of_bonds_with_those_moves": {"H#1–Zr#2": 0.5, "H#1–Zr#3": -0.84, "H#1–O#4": 1.02, "H#1–O#5": -0.54, "H#1–O#6": -0.86, "H#1–Zr#8": -0.38}, "isotopes_in_r²SCAN": [{"change": "D in place of H at H#1", "wavenumber_cm⁻¹": 1036, "shift_cm⁻¹": -407.1, "ratio_of_H's_to_D's": 1.393}], "by_method_cm⁻¹": {"r²SCAN": 1443, "HSE06": 1430, "RPBE": 1427}, "methods'_range_as_%_of_their_mean": 1.2}, {"r²SCAN_wavenumber_cm⁻¹": 1352, "degeneracy": 1, "lies": "68% above the host's phonon bands", "shares_of_its_kinetic_energy": {"H#1": 0.97}, "moves_for_a_longest_of_1": {"H#1": "0.21 -0.93 -0.29"}, "changes_of_bonds_with_those_moves": {"H#1–Zr#2": 0.84, "H#1–Zr#3": 0.29, "H#1–O#5": 0.7, "H#1–O#6": -0.53, "H#1–O#7": 0.8, "H#1–Zr#8": -0.12}, "isotopes_in_r²SCAN": [{"change": "D in place of H at H#1", "wavenumber_cm⁻¹": 971, "shift_cm⁻¹": -380.9, "ratio_of_H's_to_D's": 1.392}], "by_method_cm⁻¹": {"r²SCAN": 1352, "HSE06": 1359, "RPBE": 1327}, "methods'_range_as_%_of_their_mean": 2.4}, {"r²SCAN_wavenumber_cm⁻¹": 968, "degeneracy": 1, "lies": "20% above the host's phonon bands", "shares_of_its_kinetic_energy": {"H#1": 0.78, "O#5": 0.09, "O#7": 0.06}, "moves_for_a_longest_of_1": {"H#1": "0.74 -0.04 0.67", "O#5": "-0.05 0.05 0.05", "O#7": "-0.03 -0.06 -0.01"}, "changes_of_bonds_with_those_moves": {"H#1–Zr#2": 0.21, "H#1–Zr#3": -0.47, "H#1–O#5": 0.59, "H#1–O#6": 0.2, "H#1–O#7": -0.68, "H#1–Zr#8": 0.91}, "isotopes_in_r²SCAN": [{"change": "D in place of H at H#1", "no_value": "It then mixes with other modes, or no longer counts as local."}], "by_method_cm⁻¹": {"r²SCAN": 968, "HSE06": 965, "RPBE": 938}, "methods'_range_as_%_of_their_mean": 3.2}], "light_atoms_in_r²SCAN": [{"atom": "H#1", "neighbours_Å": {"Zr#2": 2.006, "Zr#3": 2.011, "O#4": 2.17, "O#5": 2.171, "O#6": 2.192, "O#7": 2.257, "Zr#8": 2.506}, "principal_axes": [{"axis": "0.64 0.33 -0.69", "force_constant_eV/Å²": 7.55, "own_wavenumber_cm⁻¹": 1427, "quartiles_cm⁻¹": [1440, 1440, 1440]}, {"axis": "0.19 -0.94 -0.27", "force_constant_eV/Å²": 6.62, "own_wavenumber_cm⁻¹": 1336, "quartiles_cm⁻¹": [1350, 1350, 1350]}, {"axis": "0.74 -0.04 0.67", "force_constant_eV/Å²": 2.91, "own_wavenumber_cm⁻¹": 887, "quartiles_cm⁻¹": [970, 970, 970]}], "harmonic_zero_point_energy_saved_by_D_meV": 65}], "bonds_by_method_Å": {"mean from H#1 to Zr#2 and Zr#3": {"r²SCAN": 2.008, "HSE06": 2.016, "RPBE": 2.007}}, "host_crystal": {"primitive_cell_Å": ["5.1534 0.0000 -0.0098", "0.0000 5.2249 0.0000", "-0.8617 0.0000 5.2606"], "supercell_matrices": {"72 sites": [[-1, 1, 1], [-1, -1, 1], [1, 0, 2]]}}, "run_times": ["r²SCAN relaxation, force constants and local modes, in VASP, in the small cell (73 atoms): 1,748 s on 16 vCPUs (AMD EPYC).", "HSE06 relaxation and displacements, in VASP, in the small cell (73 atoms): 3,529 s on 32 vCPUs (AMD EPYC).", "PBEsol relaxation and displacements, in VASP, in the small cell (73 atoms): 904 s on 16 vCPUs (AMD EPYC).", "RPBE relaxation and displacements, in VASP, in the small cell (73 atoms): 518 s on 16 vCPUs (AMD EPYC).", "r²SCAN single point at another spin, in VASP, in the small cell (73 atoms): 192 s on 16 vCPUs (AMD EPYC)."]}